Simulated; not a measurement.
{"formula": "Ca3Ir(CN)3", "space_group": "P6_3/m", "property": "Bader charges", "method": {"name": "r²SCAN, with Bader's analysis of the density", "program": "our DFT code", "known_error": "In our tests on over 100 crystals, our DFT code's and VASP's mean charges of an element differed by 0.01 e in the median, and by about 0.3 e at most, in perchlorates, where our DFT code's match a calculation with all the electrons."}, "notes": ["A Bader charge is not an oxidation state: in a salt it's usually smaller, and in an alloy it also counts how the atoms share the space.", "Our own script averages the atoms' charges, and gives any maximum of the density on a bond between two like atoms of a non-metal or metalloid to those atoms.", "The values leave out spin–orbit coupling."], "structure": {"cell": {"a": 8.564, "c": 5.067}, "sites": [["Ca", "6h", 0.3566, 0.0626, 0.25], ["Ir", "2c", "1/3", "2/3", 0.25], ["C", "6h", 0.1353, 0.7044, 0.25], ["N", "6h", 0.0185, 0.748, 0.25]], "relaxed_in": "r²SCAN", "starting_structure": "a guess, made by putting other elements into a known structure and scaling its cell"}, "values": {"mean_charges_e": {"Ca": 1.54, "Ir": -0.36, "C": 0.23, "N": -1.65}, "mean_basin_volumes_Å3": {"Ca": 13.5, "Ir": 30.9, "C": 10.8, "N": 18.9}}, "ground_state": {"method": "r²SCAN", "program": "our DFT code", "energy_above_hull_meV_per_atom": 13, "magnetic_order": "none"}, "notes_on_the_results": {"notes": ["The remaining notes are on the crystal's structure and ground state.", "At its size, the gap in r²SCAN is typically 20 to 40% too narrow, by our tests, and can be under half the real one."]}, "run_times": {"this_property": ["Our DFT code, r²SCAN single point with Bader charges (20 atoms, 200 k-points): 26 s on 4 vCPUs (AMD EPYC)."]}}